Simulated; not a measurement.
{"reaction": "NbBr5 + (CH3)2NNH2 → Nb(CH3N(CH3)NH)Br4 + HBr", "what": "Protolysis in the gas: the CH3N(CH3)NH of (CH3)2NNH2 takes the place of Br on Nb, and that leaves with its H.", "about": "One reaction of two uncharged molecules in the gas. The first is a precursor for atomic layer or chemical vapour deposition, a fragment of one or the product of its earlier exchanges, and the other a co-reactant, etchant, by-product or radical that it may meet. Such reactions run where doses overlap, and are only analogues of those on a surface. The reaction was listed by rule, so the same pair may react faster in another way, and its molecules may never have been made. Each is taken as a monomer, though some, such as BH3 and many of Al's, dimerise. Formulas show which atoms are joined, and no multiple bonds.", "method": {"program": "PySCF 2.15.1, in Gaussian basis sets with density fitting. Elements beyond Kr have scalar-relativistic core potentials, and lighter ones no relativity.", "search": "The learned potential OrbMol-v2 searched each molecule's shapes, conformers and spins. It sought the path from random guesses with the bonds half made, and by drawing the free molecules together, and followed each saddle down on both sides. Isomers of one complex are taken to interconvert freely.", "structures": "The lowest few forms of each molecule and the lowest path's saddles were relaxed in ωB97X-D3(BJ), in def2-TZVP with def2-SVP on C and H. So were that path's intermediates, and the reactants' complex and the deepest one where the potential binds them by over 34 kJ/mol, in one whole spin. That functional also gave the harmonic vibrations (by finite differences), the dipoles, the Mayer bond orders and the Hirshfeld charges, whose free atoms are spherical, spin-restricted Hartree–Fock ones.", "energies": "Single points on those structures in def2-TZVPD, with no counterpoise correction. ωB97M-V is the main method, and each molecule has the spin that is lowest in it. Open shells are unrestricted, and so is a singlet saddle, pair's complex or molecule with a partly filled d shell, where ωB97X-D3(BJ) finds that lower. Those states were tested for stability only in that functional, from which the others start. The d⁰ molecules of Cr, Ru and Os were tested too, unless a doubt says otherwise, but are taken as open shells only where all four functionals prefer that by 8 kJ/mol or more, since exact exchange favours it. Other singlet molecules are restricted and untested. r²SCAN has no exact exchange, and usually puts barriers too low. Spin–orbit coupling is left out, but for the levels of free O, OH and halogen atoms, which are from separate first-order PBE0 runs in our DFT code.", "thermal_terms": "Ideal gases at 1 bar, of rigid rotors with unscaled harmonic vibrations, each in one conformer. The entropy of modes under about 100 cm⁻¹ is damped by Grimme's formula. All the methods share these terms.", "rates": "Transition-state theory from the free reactants over each saddle, with Eckart's tunnelling. That is in series with their meeting, as hard spheres 5 Å across, and with the products' parting, by detailed balance with such a meeting (or for a single product, with its falling apart at kT/h). They're forward rates, in the limit of high pressure, with any complex in a steady state. An error of 10 kJ/mol changes one eightfold at 300 °C. The shared entropies' error can be tenfold too, and isn't in the spread."}, "known_errors": ["Against measurements on small molecules, ωB97M-V missed three of our five marks. Its reaction enthalpies are off by 7 kJ/mol on average (8%) in 27 cases with no transition metal, which passed, and by 20 (24%) in 14 with one, which missed. Its 16 rates of abstraction are off threefold on average, which passed. Its 12 other rates are off twentyfold, and their changes between like cases by 106%, which missed. The worst are its only two of transition metals: Ti(NMe2)4 with NH3 is ten million times too slow, for no known reason, and Fe(CO)4 with H2, which changes spin, 20,000 times too fast. Its 20 activation energies are off by 7 kJ/mol (42%), which missed. In that order CCSD(T), which lacks that Ti case, is off by 6%, 16%, elevenfold, eightfold and 21%. Four more cases have no calculated rate. Nearly all the rates are of silanes and germanes, and none is of Mo, W, Ru, Rh or Ir, nor of an exchange between centres, a silylation, an addition to an oxo or a transfer of O.", "In 47 random cases with a rate, most of them small, a separate search from other random starts gave one over ten times higher in 1 (2%), by 300,000 times, and over ten times lower in 2.", "DFT refines only the potential's lowest saddle for a stage, unless that fails. "], "molecules": {"NbBr5": {"spin": "singlet", "reacting_bonds": ["Nb–Br 2.45 Å, order 1.16"], "charges_e": ["Nb +0.61"], "dipole_D": 0.01, "symmetry_number": 6}, "(CH3)2NNH2": {"spin": "singlet", "reacting_bonds": ["H–N 1.01 Å, order 0.99"], "dipole_D": 1.7, "symmetry_number": 1}, "Nb(CH3N(CH3)NH)Br4": {"spin": "singlet", "reacting_bonds": ["Nb–N 1.90 Å, order 1.08; summed over that group's 2 donor atoms, 1.63"], "charges_e": ["Nb +0.67"], "dipole_D": 7.62, "symmetry_number": 1}, "HBr": {"spin": "singlet", "reacting_bonds": ["H–Br 1.42 Å, order 0.99"], "dipole_D": 0.95, "symmetry_number": 1}}, "reaction_enthalpy_at_298_K_kJ_mol": {"ωB97M-V": -49.8, "PW6B95-D3(BJ)": -34.1, "PBE0-D3(BJ)": -35.1, "r²SCAN-D4": -27.6, "range": "22.2 kJ/mol, 61% of their mean size", "signs": "agree"}, "of_which_zero_point_kJ_mol": -12.4, "reaction_entropy_at_298_K_J_mol_K": -24.8, "ωB97M-V_reaction_free_energy_at_1_bar_kJ_mol": {"100 °C": -40.4, "200 °C": -38.1, "300 °C": -36.0, "400 °C": -34.0}, "paths": [{"whole_spin": "singlet", "tries": 152, "path": "The lowest found. A lower one may exist.", "stages": [{"saddle_between": "the reactants' complex and the products' complex, by descents on the potential, whose saddle is like this one", "imaginary_mode_cm-1": "856i", "enthalpy_over_the_free_reactants_at_298_K_kJ_mol": {"ωB97M-V": -18.8, "PW6B95-D3(BJ)": -16.5, "PBE0-D3(BJ)": -21.2, "r²SCAN-D4": -18.2, "range": "4.7 kJ/mol, 25% of their mean size", "signs": "agree"}, "of_which_zero_point_kJ_mol": -9.0, "entropy_at_298_K_J_mol_K": -191.0, "parting": ["Nb–Br 2.91 Å, order 0.54", "H–N 1.40 Å, order 0.23"], "forming": ["Nb–N 2.10 Å, order 0.78; summed over that group's 2 donor atoms, 1.22", "H–Br 1.60 Å, order 0.65"], "charge_on_the_first_reactants_atoms_e": -0.25, "structure_Å": "Nb 0.00 0.00 0.00; Br 0.78 -0.88 2.14; Br 0.13 -2.10 -1.30; Br -0.35 2.33 0.84; Br -1.16 0.89 -2.52; Br -2.33 -0.52 0.58; C 3.02 0.97 0.48; H 3.48 0.26 1.18; H 3.79 1.54 -0.05; H 2.37 1.64 1.05; N 2.22 0.19 -0.48; C 3.05 -0.76 -1.22; H 3.96 -0.25 -1.58; H 2.49 -1.16 -2.07; H 3.33 -1.58 -0.55; N 1.36 0.96 -1.28; H 0.42 0.80 -2.31; H 1.47 1.96 -1.13"}], "lowest_complexes_found": [{"what": "the reactants' complex", "enthalpy_over_the_free_reactants_at_298_K_kJ_mol": {"ωB97M-V": -105.8, "PW6B95-D3(BJ)": -102.2, "PBE0-D3(BJ)": -101.1, "r²SCAN-D4": -97.1, "range": "8.7 kJ/mol, 9% of their mean size", "signs": "agree"}, "entropy_at_298_K_J_mol_K": -176.6, "parting": ["Nb–Br 2.48 Å, order 1.14", "H–N 1.02 Å, order 0.94"], "forming": ["Nb–N 2.37 Å, order 0.42", "H–Br 2.69 Å, order 0.00"], "charge_on_the_first_reactants_atoms_e": -0.19}]}], "rates": {"°C": [100, 200, 300, 400], "log10_rate_constant_cm3_per_molecule_and_s": {"ωB97M-V": [-13.8, -14.2, -14.4, -14.5], "PW6B95-D3(BJ)": [-14.1, -14.4, -14.6, -14.7], "PBE0-D3(BJ)": [-13.5, -13.9, -14.2, -14.3], "r²SCAN-D4": [-13.9, -14.3, -14.5, -14.6], "range": [0.6, 0.5, 0.4, 0.4]}, "ωB97M-V_log10_chance_per_collision": [-4.3, -4.7, -5.0, -5.1], "ωB97M-V_limited_at_300_°C_by": "a saddle", "ωB97M-V_tunnelling_factor_at_the_highest_saddle": [1.0, 1.0, 1.0, 1.0]}, "doubts": ["Some of these results are doubtful; see the notes after them."], "notes_on_the_results": {"doubts": ["Its highest saddle lies below the free reactants in electronic energy, where transition-state theory overstates the rate. No barrier was sought on the way into the complex before it."]}, "run_times": ["search over shapes, conformers and spins, with the learned potential OrbMol-v2, 4 runs (2 to 16 atoms): 14 to 63 s each on 4 vCPUs (AMD EPYC, Intel Xeon).", "ωB97X-D3(BJ) relaxations and vibrations, and single points in four functionals, in PySCF (6 atoms): 955 s on 8 vCPUs (AMD EPYC).", "ωB97X-D3(BJ) relaxations and vibrations, and single points in four functionals, in PySCF, 2 runs (2 to 12 atoms): 10 to 291 s each on 4 vCPUs (AMD EPYC).", "ωB97X-D3(BJ) relaxations and vibrations, and single points in four functionals, in PySCF (16 atoms): 6,965 s on 16 vCPUs (Intel Xeon).", "search for a reaction's path, with the learned potential OrbMol-v2, 2 runs (18 atoms): 481 to 620 s each on 16 vCPUs (AMD EPYC).", "ωB97X-D3(BJ) saddle search and vibrations, and single points in four functionals, in PySCF (18 atoms): 6,088 s on 16 vCPUs (AMD EPYC).", "ωB97X-D3(BJ) relaxation of a complex, its vibrations, and single points in four functionals, in PySCF (18 atoms): 7,198 s on 16 vCPUs (Intel Xeon)."]}